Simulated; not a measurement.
{"series": "Solutes and the host's own atoms diffusing along the Σ3 (112)[1-10] symmetric tilt boundary of Ta (bcc)", "what_changes": "the moving element", "about": "These values are gathered from the members' own records, and the series may have further members that aren't given here. A pair of members is compared in the methods that have both. The methods disagree on it if two put it in opposite orders, each by more than any stated margin, and it's otherwise too close to tell if one is within that margin. Signs are counted likewise. A percentage is null where the mean size is within the margin. Agreement between methods doesn't show that they're right.", "quantities": [{"quantity": "activation energy in the easiest direction, in eV", "methods_and_checks": [{"for": ["H", "C", "N", "O", "F", "Si", "Ar", "Cu", "Ta's own atoms"], "about": "r²SCAN forms and saddles in the DFT code, from a learned potential's search, with the other methods as single points on those structures, scaled to their own lattices. They're at 0 K, with one defect in a small periodic cell. Each activation energy counts from the lowest state in its own cell, so a boundary that binds the mover can have a higher one than the crystal and still carry more. H, B, C, N and O were made to travel only as interstitials. This sort missed its lab check, of activation energies in metals. Differences between guests in one metal were off by 0.41 eV, or 148% of their measured size. Differences between metals' self-diffusion were off by 0.50 eV, or 54% of their measured size. Most guests' measurements are of the triple product, which includes segregation, and were compared with the route's top over the guest in the perfect crystal. The median of three of our higher-energy boundaries stood for a polycrystal. Each was taken in its easiest direction, though a real polycrystal needs the harder ones too."}, {"for": ["Co"], "about": "r²SCAN forms and saddles in the DFT code, from a learned potential's search, with the other methods as single points on those structures, scaled to their own lattices. They're at 0 K, with one defect in a small periodic cell. Each activation energy counts from the lowest state in its own cell, so a boundary that binds the mover can have a higher one than the crystal and still carry more. H, B, C, N and O were made to travel only as interstitials. This sort missed its lab check, of activation energies in metals. Differences between guests in one metal were off by 0.41 eV, or 148% of their measured size. Differences between metals' self-diffusion were off by 0.50 eV, or 54% of their measured size. Most guests' measurements are of the triple product, which includes segregation, and were compared with the route's top over the guest in the perfect crystal. The median of three of our higher-energy boundaries stood for a polycrystal. Each was taken in its easiest direction, though a real polycrystal needs the harder ones too."}], "members": [{"member": "H", "r²SCAN": 0.2, "PBEsol": 0.19, "RPBE": 0.19}, {"member": "C", "note": "For C as an interstitial, at the boundary: at its highest point along [1-10] the two sides have sheared by 0.8 Å, which one defect couldn't do to a wide boundary, so that barrier may depend on the cell's width.", "r²SCAN": 2.07, "PBEsol": 2.09, "RPBE": 2.01}, {"member": "N", "r²SCAN": 1.99, "PBEsol": 2.04, "RPBE": 1.82}, {"member": "O", "r²SCAN": 1.46, "PBEsol": 1.46, "RPBE": 1.27}, {"member": "F", "r²SCAN": 0.85, "PBEsol": 0.82, "RPBE": 0.73}, {"member": "Si", "note": "For Si in place of Ta, with one Ta vacancy, at the boundary: at its highest point in either direction the two sides have sheared by 0.6 Å, which one defect couldn't do to a wide boundary, so that barrier may depend on the cell's width.", "r²SCAN": 3.06, "PBEsol": 3.2, "RPBE": 2.9}, {"member": "Ar", "note": "For Ar in place of Ta, with one Ta vacancy, at the boundary: in this narrow cell it can travel through its periodic image, by a closed row of displaced atoms or by leaving a part of itself behind, which is no lone defect's route. Such forms, and the hops whose proposed paths do so, were set aside. ", "r²SCAN": 2.04, "PBEsol": 2.07, "RPBE": 2.21}, {"member": "Co", "r²SCAN": 2.53, "PBEsol": 2.46, "RPBE": 2.35}, {"member": "Cu", "r²SCAN": 2.74, "PBEsol": 2.93, "RPBE": 2.8}, {"member": "Ta's own atoms", "r²SCAN": 3.17, "PBEsol": 3.15, "RPBE": 2.89}], "agreement": {"margin": 0.05, "PBEsol against r²SCAN": {"on_each_member's_sign": {"agree": 10, "disagree": 0}, "on_each_pair's_order": {"agree": 41, "disagree": 0, "too_close_to_tell": 4}, "mean_difference": 0.03, "mean_absolute_difference_as_percent_of_the_mean_size": 2.8, "mean_absolute_difference_in_changes_between_members_as_percent_of_their_mean_size": 8.0}, "RPBE against r²SCAN": {"on_each_member's_sign": {"agree": 10, "disagree": 0}, "on_each_pair's_order": {"agree": 42, "disagree": 0, "too_close_to_tell": 3}, "mean_difference": -0.094, "mean_absolute_difference_as_percent_of_the_mean_size": 7.0, "mean_absolute_difference_in_changes_between_members_as_percent_of_their_mean_size": 14.0}}}, {"quantity": "segregation energy of the lowest state, in eV (negative where it's bound)", "methods_and_checks": [{"for": ["H", "C", "N", "O", "F", "Si", "Ar", "Cu"], "about": "r²SCAN forms and saddles in the DFT code, from a learned potential's search, with the other methods as single points on those structures, scaled to their own lattices. They're at 0 K, with one defect in a small periodic cell. Each activation energy counts from the lowest state in its own cell, so a boundary that binds the mover can have a higher one than the crystal and still carry more. H, B, C, N and O were made to travel only as interstitials. This sort missed its lab check, of activation energies in metals. Differences between guests in one metal were off by 0.41 eV, or 148% of their measured size. Differences between metals' self-diffusion were off by 0.50 eV, or 54% of their measured size. Most guests' measurements are of the triple product, which includes segregation, and were compared with the route's top over the guest in the perfect crystal. The median of three of our higher-energy boundaries stood for a polycrystal. Each was taken in its easiest direction, though a real polycrystal needs the harder ones too."}, {"for": ["Co"], "about": "r²SCAN forms and saddles in the DFT code, from a learned potential's search, with the other methods as single points on those structures, scaled to their own lattices. They're at 0 K, with one defect in a small periodic cell. Each activation energy counts from the lowest state in its own cell, so a boundary that binds the mover can have a higher one than the crystal and still carry more. H, B, C, N and O were made to travel only as interstitials. This sort missed its lab check, of activation energies in metals. Differences between guests in one metal were off by 0.41 eV, or 148% of their measured size. Differences between metals' self-diffusion were off by 0.50 eV, or 54% of their measured size. Most guests' measurements are of the triple product, which includes segregation, and were compared with the route's top over the guest in the perfect crystal. The median of three of our higher-energy boundaries stood for a polycrystal. Each was taken in its easiest direction, though a real polycrystal needs the harder ones too."}], "members": [{"member": "H", "r²SCAN": 0.02, "PBEsol": 0.02, "RPBE": 0.02}, {"member": "C", "note": "For C as an interstitial, at the boundary: at its highest point along [1-10] the two sides have sheared by 0.8 Å, which one defect couldn't do to a wide boundary, so that barrier may depend on the cell's width.", "r²SCAN": -0.49, "PBEsol": -0.52, "RPBE": -0.47}, {"member": "N", "r²SCAN": -0.39, "PBEsol": -0.42, "RPBE": -0.38}, {"member": "O", "r²SCAN": -0.32, "PBEsol": -0.35, "RPBE": -0.31}, {"member": "F", "r²SCAN": -0.27, "PBEsol": -0.3, "RPBE": -0.26}, {"member": "Si", "note": "For Si in place of Ta, with one Ta vacancy, at the boundary: at its highest point in either direction the two sides have sheared by 0.6 Å, which one defect couldn't do to a wide boundary, so that barrier may depend on the cell's width.", "r²SCAN": -0.22, "PBEsol": -0.22, "RPBE": -0.22}, {"member": "Ar", "note": "For Ar in place of Ta, with one Ta vacancy, at the boundary: in this narrow cell it can travel through its periodic image, by a closed row of displaced atoms or by leaving a part of itself behind, which is no lone defect's route. Such forms, and the hops whose proposed paths do so, were set aside. ", "r²SCAN": -0.29, "PBEsol": -0.29, "RPBE": -0.28}, {"member": "Co", "r²SCAN": -0.02, "PBEsol": 0.05, "RPBE": 0.03}, {"member": "Cu", "r²SCAN": -0.07, "PBEsol": -0.06, "RPBE": -0.06}], "agreement": {"margin": 0.05, "PBEsol against r²SCAN": {"on_each_member's_sign": {"agree": 7, "disagree": 0, "too_close_to_tell": 2}, "on_each_pair's_order": {"agree": 30, "disagree": 0, "too_close_to_tell": 6}, "mean_difference": -0.00444, "mean_absolute_difference_as_percent_of_the_mean_size": 9.6, "mean_absolute_difference_in_changes_between_members_as_percent_of_their_mean_size": 16.4}, "RPBE against r²SCAN": {"on_each_member's_sign": {"agree": 7, "disagree": 0, "too_close_to_tell": 2}, "on_each_pair's_order": {"agree": 30, "disagree": 0, "too_close_to_tell": 6}, "mean_difference": 0.0133, "mean_absolute_difference_as_percent_of_the_mean_size": 5.7, "mean_absolute_difference_in_changes_between_members_as_percent_of_their_mean_size": 7.0}}}, {"quantity": "activation energy in the easiest direction less the perfect crystal's, in eV", "methods_and_checks": [{"for": ["H", "C", "N", "O", "F", "Si", "Ar", "Cu", "Ta's own atoms"], "about": "r²SCAN forms and saddles in the DFT code, from a learned potential's search, with the other methods as single points on those structures, scaled to their own lattices. They're at 0 K, with one defect in a small periodic cell. Each activation energy counts from the lowest state in its own cell, so a boundary that binds the mover can have a higher one than the crystal and still carry more. H, B, C, N and O were made to travel only as interstitials. This sort missed its lab check, of activation energies in metals. Differences between guests in one metal were off by 0.41 eV, or 148% of their measured size. Differences between metals' self-diffusion were off by 0.50 eV, or 54% of their measured size. Most guests' measurements are of the triple product, which includes segregation, and were compared with the route's top over the guest in the perfect crystal. The median of three of our higher-energy boundaries stood for a polycrystal. Each was taken in its easiest direction, though a real polycrystal needs the harder ones too."}, {"for": ["Co"], "about": "r²SCAN forms and saddles in the DFT code, from a learned potential's search, with the other methods as single points on those structures, scaled to their own lattices. They're at 0 K, with one defect in a small periodic cell. Each activation energy counts from the lowest state in its own cell, so a boundary that binds the mover can have a higher one than the crystal and still carry more. H, B, C, N and O were made to travel only as interstitials. This sort missed its lab check, of activation energies in metals. Differences between guests in one metal were off by 0.41 eV, or 148% of their measured size. Differences between metals' self-diffusion were off by 0.50 eV, or 54% of their measured size. Most guests' measurements are of the triple product, which includes segregation, and were compared with the route's top over the guest in the perfect crystal. The median of three of our higher-energy boundaries stood for a polycrystal. Each was taken in its easiest direction, though a real polycrystal needs the harder ones too."}], "members": [{"member": "H", "r²SCAN": 0.01, "PBEsol": 0.01, "RPBE": 0.01}, {"member": "C", "note": "For C as an interstitial, at the boundary: at its highest point along [1-10] the two sides have sheared by 0.8 Å, which one defect couldn't do to a wide boundary, so that barrier may depend on the cell's width.", "r²SCAN": 0.49, "PBEsol": 0.49, "RPBE": 0.49}, {"member": "N", "r²SCAN": 0.44, "PBEsol": 0.49, "RPBE": 0.43}, {"member": "O", "r²SCAN": 0.39, "PBEsol": 0.43, "RPBE": 0.37}, {"member": "F", "r²SCAN": 0.35, "PBEsol": 0.37, "RPBE": 0.33}, {"member": "Si", "note": "For Si in place of Ta, with one Ta vacancy, at the boundary: at its highest point in either direction the two sides have sheared by 0.6 Å, which one defect couldn't do to a wide boundary, so that barrier may depend on the cell's width.", "r²SCAN": -0.23, "PBEsol": -0.2, "RPBE": -0.23}, {"member": "Ar", "note": "For Ar in place of Ta, with one Ta vacancy, at the boundary: in this narrow cell it can travel through its periodic image, by a closed row of displaced atoms or by leaving a part of itself behind, which is no lone defect's route. Such forms, and the hops whose proposed paths do so, were set aside. ", "r²SCAN": 0.1, "PBEsol": 0.05, "RPBE": 0.09}, {"member": "Co", "r²SCAN": -0.03, "PBEsol": -0.18, "RPBE": -0.14}, {"member": "Cu", "r²SCAN": -0.11, "PBEsol": -0.2, "RPBE": -0.15}, {"member": "Ta's own atoms", "r²SCAN": -0.72, "PBEsol": -0.69, "RPBE": -0.69}], "agreement": {"margin": 0.05, "PBEsol against r²SCAN": {"on_each_member's_sign": {"agree": 7, "disagree": 0, "too_close_to_tell": 3}, "on_each_pair's_order": {"agree": 37, "disagree": 0, "too_close_to_tell": 8}, "mean_difference": -0.012, "mean_absolute_difference_as_percent_of_the_mean_size": 16.0, "mean_absolute_difference_in_changes_between_members_as_percent_of_their_mean_size": 16.7}, "RPBE against r²SCAN": {"on_each_member's_sign": {"agree": 8, "disagree": 0, "too_close_to_tell": 2}, "on_each_pair's_order": {"agree": 40, "disagree": 0, "too_close_to_tell": 5}, "mean_difference": -0.018, "mean_absolute_difference_as_percent_of_the_mean_size": 8.4, "mean_absolute_difference_in_changes_between_members_as_percent_of_their_mean_size": 8.8}}}, {"quantity": "activation energy of that mover's dilute flux in the easiest direction less the perfect crystal's, in eV (with the segregation energy counted)", "methods_and_checks": [{"for": ["H", "C", "N", "O", "F", "Si", "Ar", "Cu"], "about": "r²SCAN forms and saddles in the DFT code, from a learned potential's search, with the other methods as single points on those structures, scaled to their own lattices. They're at 0 K, with one defect in a small periodic cell. Each activation energy counts from the lowest state in its own cell, so a boundary that binds the mover can have a higher one than the crystal and still carry more. H, B, C, N and O were made to travel only as interstitials. This sort missed its lab check, of activation energies in metals. Differences between guests in one metal were off by 0.41 eV, or 148% of their measured size. Differences between metals' self-diffusion were off by 0.50 eV, or 54% of their measured size. Most guests' measurements are of the triple product, which includes segregation, and were compared with the route's top over the guest in the perfect crystal. The median of three of our higher-energy boundaries stood for a polycrystal. Each was taken in its easiest direction, though a real polycrystal needs the harder ones too."}, {"for": ["Co"], "about": "r²SCAN forms and saddles in the DFT code, from a learned potential's search, with the other methods as single points on those structures, scaled to their own lattices. They're at 0 K, with one defect in a small periodic cell. Each activation energy counts from the lowest state in its own cell, so a boundary that binds the mover can have a higher one than the crystal and still carry more. H, B, C, N and O were made to travel only as interstitials. This sort missed its lab check, of activation energies in metals. Differences between guests in one metal were off by 0.41 eV, or 148% of their measured size. Differences between metals' self-diffusion were off by 0.50 eV, or 54% of their measured size. Most guests' measurements are of the triple product, which includes segregation, and were compared with the route's top over the guest in the perfect crystal. The median of three of our higher-energy boundaries stood for a polycrystal. Each was taken in its easiest direction, though a real polycrystal needs the harder ones too."}], "members": [{"member": "H", "r²SCAN": 0.03, "PBEsol": 0.02, "RPBE": 0.02}, {"member": "C", "note": "For C as an interstitial, at the boundary: at its highest point along [1-10] the two sides have sheared by 0.8 Å, which one defect couldn't do to a wide boundary, so that barrier may depend on the cell's width.", "r²SCAN": 0.0, "PBEsol": -0.03, "RPBE": 0.02}, {"member": "N", "r²SCAN": 0.06, "PBEsol": 0.07, "RPBE": 0.05}, {"member": "O", "r²SCAN": 0.07, "PBEsol": 0.07, "RPBE": 0.07}, {"member": "F", "r²SCAN": 0.08, "PBEsol": 0.07, "RPBE": 0.07}, {"member": "Si", "note": "For Si in place of Ta, with one Ta vacancy, at the boundary: at its highest point in either direction the two sides have sheared by 0.6 Å, which one defect couldn't do to a wide boundary, so that barrier may depend on the cell's width.", "r²SCAN": -0.45, "PBEsol": -0.42, "RPBE": -0.45}, {"member": "Ar", "note": "For Ar in place of Ta, with one Ta vacancy, at the boundary: in this narrow cell it can travel through its periodic image, by a closed row of displaced atoms or by leaving a part of itself behind, which is no lone defect's route. Such forms, and the hops whose proposed paths do so, were set aside. ", "r²SCAN": -0.18, "PBEsol": -0.24, "RPBE": -0.19}, {"member": "Co", "r²SCAN": -0.05, "PBEsol": -0.13, "RPBE": -0.11}, {"member": "Cu", "r²SCAN": -0.18, "PBEsol": -0.26, "RPBE": -0.22}], "agreement": {"margin": 0.05, "PBEsol against r²SCAN": {"on_each_member's_sign": {"agree": 6, "disagree": 0, "too_close_to_tell": 3}, "on_each_pair's_order": {"agree": 27, "disagree": 0, "too_close_to_tell": 9}, "mean_difference": -0.0256, "mean_absolute_difference_as_percent_of_the_mean_size": 28.2, "mean_absolute_difference_in_changes_between_members_as_percent_of_their_mean_size": 24.8}, "RPBE against r²SCAN": {"on_each_member's_sign": {"agree": 5, "disagree": 0, "too_close_to_tell": 4}, "on_each_pair's_order": {"agree": 24, "disagree": 0, "too_close_to_tell": 12}, "mean_difference": -0.0133, "mean_absolute_difference_as_percent_of_the_mean_size": 14.5, "mean_absolute_difference_in_changes_between_members_as_percent_of_their_mean_size": 13.4}}}]}